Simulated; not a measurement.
{"formula": "MgHgP2O7", "space_group": "P-1", "property": "band gap", "method": {"name": "HSE06, without phonons or spin–orbit coupling, but for the values that name the coupling", "program": "dft", "known_error": "In our tests on 150 semiconductors to which it gave 1 to 4 eV, HSE06 missed the measured gap by 0.3 eV on average, and was up to about 1 eV too narrow in ionic ones."}, "notes": ["HSE06's band edges were sought on its k-mesh, at points where the ground state's bands lie at or near their edges, and where its own levels pointed to a narrower gap. So a place that symmetry doesn't fix is usually taken from those bands, and is only rough.", "The change that spin–orbit coupling makes to the gap is from HSE06 made self-consistent with it.", "Coordinates of k are in the reciprocal axes of the conventional cell."], "values": {"band_gap_eV": 3.91, "gap_type": "indirect", "valence_top_at": "zone-boundary point k = (0, 0.5, 0.5)", "conduction_bottom_at": "Γ", "least_direct_gap_eV": 4.24, "least_direct_gap_at": "near k = (0.02, −0.06, 0.01)", "band_gap_with_spin_orbit_eV": 3.87, "least_direct_gap_with_spin_orbit_eV": 4.19}, "structure": {"cell": {"a": 5.483, "b": 6.582, "c": 7.457, "alpha": 79.63, "beta": 84.19, "gamma": 73.57}, "sites": [["Mg", "2i", 0.1634, 0.349, 0.3594], ["Hg", "2i", 0.2264, 0.8589, 0.8222], ["P", "2i", 0.2934, 0.3262, 0.9156], ["P", "2i", 0.2949, 0.8031, 0.3811], ["O", "2i", 0.118, 0.6565, 0.4221], ["O", "2i", 0.1497, 0.5387, 0.8088], ["O", "2i", 0.1467, 0.1595, 0.9259], ["O", "2i", 0.1503, 0.0396, 0.3428], ["O", "2i", 0.3646, 0.3456, 0.1033], ["O", "2i", 0.436, 0.7544, 0.187], ["O", "2i", 0.4925, 0.7609, 0.521]], "relaxed_in": "r²SCAN", "starting_structure": "a guess, made by putting other elements into another crystal's structure, and relaxing or resizing it with learned potentials"}, "ground_state": {"method": "r²SCAN", "program": "dft", "energy_above_hull_meV_per_atom": 0, "band_gap_eV": 2.74, "band_gap_with_spin_orbit_eV": 2.7, "magnetic_order": "none"}, "run_times": {"this_property": ["HSE06 single point with band energies, 2 runs (22 atoms): 24 s (48 k-points, bands at 5 k-points) and 28 s (18 k-points, bands at 2 k-points) on 16 vCPUs.", "HSE06+SOC single point with band energies (22 atoms, 18 k-points, bands at 2 k-points): 3.1 min on 16 vCPUs (Intel Xeon).", "Together these used 64 vCPU-minutes."]}}